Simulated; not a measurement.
{"material": "F-43m AlAs(110) on C2/c BiO₂(100)", "family": "junctions of semiconductors and insulators", "design": {"substrate": "BiO2", "film": "AlAs", "fit": 1}, "method": "One abrupt interface between two stoichiometric slabs in vacuum, at 0 K, with the film strained to the substrate. Indices are on the axes of each space group's standard setting. Each crystal was relaxed beforehand in r²SCAN+rVV10 in VASP. The learned potential PET-MAD ranked its faces and endings, and with D3 chose the arrangement, and but for magnetic metals and some other magnets set the film's thinning and inner displacements and each slab's far face, which DFT holds as they are. r²SCAN+rVV10 in our DFT code (PAW, 480 eV, dipole correction) relaxed up to 6 Å on each side of the interface, and the same atoms of each slab alone, for up to three pairs of endings. The values are those of the pair with the highest work of separation less the cost of its two cuts, which is the potential's less what the bare slabs gain in DFT. Band edges are those of the unstrained bulk crystals in HSE06, plus any spin–orbit shift from r²SCAN in VASP, lined up by the atoms' potentials in each slab's middle, and followed to the interface along any field there.", "check_against_measurements": {"summary": "The valence offsets were compared with published measurements on 103 pairs, whatever face was measured, and the conduction offsets on 40, many of them derived from measured gaps. They were 0.91 and 0.93 eV off (root mean square). Half of the valence offsets were within 0.38 eV, but 19 missed by over 1 eV, and the worst by 3.9 eV. Sorted afterwards, those with a face that is said to be made neutral by a partly filled plane, or with a warning of a field, did no better than predicting no change, and those with a gap of over 6 eV were about 1.2 eV off. The work and the dipole are unchecked. About a fifth of the library was added after this comparison: most of its magnets, ordered alloys and semimetals, every crystal of over 24 atoms, and those with Pr, Nd or a noble gas.", "properties": {"valence offset": {"bar": "missed, with a mean error in a change of 0.92 eV, against a bar of 0.35 and 1.76 for predicting no change", "least_change_taken_as_resolved": "0.95 eV"}, "conduction offset": {"bar": "missed, with a mean error in a change of 0.70 eV, against a bar of 0.35 and 1.42 for predicting no change", "least_change_taken_as_resolved": "0.95 eV"}}}, "known_limit": "Our DFT code often warns that a k-mesh, which is shifted off Γ, lacks the crystal's symmetry. For 107 bulk crystals with that warning, the HSE06 gaps were within 0.1 eV of VASP's. Its effect on the slabs is untested.", "warnings": ["Nothing tests how far the two crystals would react in time, or whether this interface could be grown. Other faces, endings or oxygen contents can give very different values."], "caution": "Some of these results are doubtful; see the notes after them.", "substrate": {"formula": "BiO2", "space_group": "C2/c", "lattice_lengths_A": [12.357, 5.165, 5.562], "face": "(100)", "cells_in_the_ending": 1, "outer_planes_before_relaxing": "Bi, O₂ at 1.1 Å, O₂ at 2.1 Å, Bi₂ at 2.9 Å (the cut goes through a plane of Bi₂, and leaves it partly filled, with Bi)", "on_the_relaxed_bare_face": "each element's outermost atom lies at a depth of 0.0 Å for Bi and 0.5 Å for O", "hse06_gap_eV": 2.31, "r2scan_rvv10_gap_without_spin_orbit_coupling_eV": 1.63, "spin_orbit_coupling_included": true, "bare_ionisation_energy_eV": 6.28, "bare_electron_affinity_eV": 3.97}, "film": {"formula": "AlAs", "space_group": "F-43m", "lattice_lengths_A": [5.667, 5.667, 5.667], "face": "(110)", "cells_in_the_ending": 1, "outer_planes_before_relaxing": "AlAs, AlAs at 2.0 Å", "on_the_relaxed_bare_face": "each element's outermost atom lies at a depth of 0.0 Å for As and 0.7 Å for Al", "note": "The lattice lengths are the unstrained crystal's, and the bare levels the strained film's.", "hse06_gap_eV": 1.98, "r2scan_rvv10_gap_without_spin_orbit_coupling_eV": 1.76, "spin_orbit_coupling_included": true, "bare_ionisation_energy_eV": 5.63, "bare_electron_affinity_eV": 3.65}, "fit": "4 cells of AlAs(110) on 3 of BiO₂(100), with [001] along [001], in 86.2 Å² and 216 atoms; the film is strained by −1.8% and −3.3% in the plane and +1.5% along its normal", "values": {"valence_offset_eV": 0.75, "conduction_offset_eV": 0.42, "work_of_separation_J_per_m2": 1.79, "shortest_distance_across_A": 1.68, "interface_dipole_eV": 0.1, "alignment": "staggered (type II), with the lower conduction edge in BiO₂ and the higher valence edge in AlAs"}, "standard_errors": {}, "definitions": {"valence_offset_eV": "The film's valence edge less the substrate's.", "conduction_offset_eV": "The film's conduction edge less the substrate's.", "work_of_separation_J_per_m2": "The energy to part the interface into two relaxed slabs, with the film still strained.", "shortest_distance_across_A": "The shortest distance between an atom of the substrate and one of the film.", "interface_dipole_eV": "How far joining raises the film's levels against the substrate's, from where a common vacuum level puts them."}, "search": ["the learned potential PET-MAD, with D3's dispersion, relaxed 32 placings, and has a work of separation of 1.73 J/m² for this one", "BiO₂ ends, before relaxing and in one cell of its face, in Bi, O₂ at 1.1 Å, O₂ at 2.1 Å, Bi₂ at 2.9 Å (the cut goes through a plane of Bi₂, and leaves it partly filled, with Bi)", "AlAs ends, before relaxing and in one cell of its face, in AlAs, AlAs at 2.0 Å"], "other_endings": [], "bonding": "shortest distance across 1.68 Å (Al–O, the film's atom first); contacts within 1.17 times their covalent radii and 0.7 Å of both atoms' shortest: Al–O 5.8 per nm² at 1.68–1.78 Å", "structure": {"cell_A": [[0.0, 5.562, 0.0], [-15.496, 0.0, 0.0], [0.0, 0.0, 56.0]], "symbols": "Bi O O O O Bi Bi O O O O Bi Bi O O O O Bi Bi O O O O Bi Bi O O O O Bi Bi O O O O Bi Bi O O O O Bi Bi O O O O Bi Bi O O O O Bi Bi O O O O Bi Bi O O O O Bi Bi O O O O Bi Bi O O O O Bi Bi O O O O Bi Bi O O O O Bi Bi O O O O Bi Bi O O O O Bi Bi O O O O Bi Bi O O O O Bi Bi O O O O Bi Bi O O O O Bi Bi O O O O Bi Bi O O O O Bi Bi O O O O Bi Al As Al As Al As Al As Al As Al As Al As Al As Al As Al As Al As Al As Al As Al As Al As Al As Al As Al As Al As Al As Al As Al As Al As Al As Al As Al As Al As Al As Al As Al As Al As Al As Al As Al As Al As Al As", "substrate_atoms": 144, "positions_from_the_learned_potential_A": [[-6.63, 1.94, 7.5], [-5.7, 3.8, 7.97], [-9.93, 1.13, 8.03], [-7.32, 0.51, 9.11], [-7.97, 3.05, 9.0], [-6.4, 4.29, 9.82], [-9.1, 1.48, 9.88], [-5.49, 2.61, 10.76], [-9.95, 5.33, 10.72], [-7.3, 4.74, 11.63], [-8.21, 1.96, 11.69], [-8.97, 3.85, 12.77], [-6.53, 1.07, 12.77], [-8.19, 0.16, 13.86], [-7.31, 2.94, 13.86], [-10.0, 2.33, 14.84], [-5.5, 5.12, 14.84], [-9.04, 0.66, 15.7], [-6.46, 3.44, 15.7], [-8.08, 4.54, 16.56], [-7.41, 1.76, 16.56], [-9.89, 1.15, 17.53], [-5.6, 3.93, 17.53], [-6.38, 0.25, 18.63], [-9.11, 3.03, 18.63], [-5.6, 2.13, 19.72], [-9.89, 4.91, 19.72], [-7.41, 4.3, 20.7], [-8.08, 1.52, 20.7], [-6.46, 2.62, 21.56], [-9.04, 5.4, 21.56], [-5.5, 0.94, 22.42], [-10.0, 3.72, 22.42], [-7.31, 3.11, 23.39], [-8.19, 0.33, 23.39], [-8.97, 2.21, 24.49], [-6.53, 4.99, 24.49], [-8.15, 4.08, 25.65], [-7.4, 1.24, 25.61], [-10.06, 0.7, 26.17], [-5.44, 3.5, 26.16], [-9.05, 4.67, 27.45], [-6.3, 1.93, 27.21], [-7.68, 3.08, 28.24], [-7.24, 0.48, 28.42], [-8.88, 5.29, 30.57], [-4.83, 2.52, 28.67], [-8.37, 1.66, 29.85], [-1.47, 1.94, 7.5], [-0.53, 3.8, 7.97], [-4.76, 1.13, 8.03], [-2.16, 0.51, 9.11], [-2.81, 3.05, 9.0], [-1.23, 4.29, 9.82], [-3.93, 1.48, 9.88], [-0.32, 2.61, 10.76], [-4.78, 5.33, 10.72], [-2.14, 4.74, 11.63], [-3.04, 1.96, 11.69], [-3.8, 3.85, 12.77], [-1.36, 1.07, 12.77], [-3.02, 0.16, 13.86], [-2.14, 2.94, 13.86], [-4.83, 2.33, 14.84], [-0.33, 5.12, 14.84], [-3.87, 0.66, 15.7], [-1.29, 3.44, 15.7], [-2.92, 4.54, 16.56], [-2.25, 1.76, 16.56], [-4.73, 1.15, 17.53], [-0.44, 3.93, 17.53], [-1.22, 0.25, 18.63], [-3.95, 3.03, 18.63], [-0.44, 2.13, 19.72], [-4.73, 4.91, 19.72], [-2.25, 4.3, 20.7], [-2.92, 1.52, 20.7], [-1.29, 2.62, 21.56], [-3.87, 5.4, 21.56], [-0.33, 0.94, 22.42], [-4.83, 3.72, 22.42], [-2.14, 3.11, 23.39], [-3.02, 0.33, 23.39], [-3.8, 2.21, 24.49], [-1.36, 4.99, 24.49], [-2.82, 3.98, 25.77], [-2.14, 1.27, 25.72], [-4.86, 0.7, 26.32], [-0.11, 3.31, 26.64], [-3.99, 4.6, 27.45], [-1.19, 1.8, 27.5], [-2.02, 3.36, 28.87], [-2.45, 0.63, 28.65], [-4.61, 5.55, 30.45], [-15.47, 2.03, 29.39], [-3.56, 1.78, 30.07], [-11.8, 1.94, 7.5], [-10.86, 3.8, 7.97], [-15.09, 1.13, 8.03], [-12.49, 0.51, 9.11], [-13.14, 3.05, 9.0], [-11.56, 4.29, 9.82], [-14.26, 1.48, 9.88], [-10.65, 2.61, 10.76], [-15.11, 5.33, 10.72], [-12.47, 4.74, 11.63], [-13.37, 1.96, 11.69], [-14.13, 3.85, 12.77], [-11.69, 1.07, 12.77], [-13.35, 0.16, 13.86], [-12.47, 2.94, 13.86], [-15.16, 2.33, 14.84], [-10.66, 5.12, 14.84], [-14.2, 0.66, 15.7], [-11.62, 3.44, 15.7], [-13.25, 4.54, 16.56], [-12.58, 1.76, 16.56], [-15.06, 1.15, 17.53], [-10.77, 3.93, 17.53], [-11.55, 0.25, 18.63], [-14.28, 3.03, 18.63], [-10.77, 2.13, 19.72], [-15.06, 4.91, 19.72], [-12.58, 4.3, 20.7], [-13.25, 1.52, 20.7], [-11.62, 2.62, 21.56], [-14.2, 5.4, 21.56], [-10.66, 0.94, 22.42], [-15.16, 3.72, 22.42], [-12.47, 3.11, 23.39], [-13.35, 0.33, 23.39], [-14.13, 2.21, 24.49], [-11.69, 4.99, 24.49], [-13.32, 4.04, 25.63], [-12.64, 1.21, 25.68], [-15.23, 0.52, 26.74], [-10.72, 3.53, 26.41], [-14.08, 4.5, 27.48], [-11.43, 1.81, 27.24], [-13.01, 2.8, 28.39], [-12.55, 0.14, 28.26], [-14.94, 4.85, 29.41], [-10.31, 1.77, 28.97], [-13.56, 1.3, 29.91], [-0.92, 4.07, 47.79], [-2.86, 2.89, 48.5], [-2.85, 1.75, 46.33], [-0.92, 0.31, 46.19], [-0.92, 4.5, 44.16], [-2.85, 3.05, 44.21], [-2.85, 1.74, 42.16], [-0.92, 0.3, 42.16], [-0.92, 4.52, 40.12], [-2.85, 3.08, 40.12], [-2.85, 1.74, 38.09], [-0.92, 0.3, 38.09], [-0.92, 4.51, 36.04], [-2.86, 3.11, 36.1], [-2.71, 1.95, 33.97], [-1.09, 0.11, 33.87], [-0.61, 3.62, 29.93], [-2.19, 3.88, 32.31], [-4.79, 4.07, 47.79], [-6.73, 2.89, 48.5], [-6.73, 1.75, 46.33], [-4.79, 0.31, 46.19], [-4.79, 4.5, 44.16], [-6.73, 3.05, 44.21], [-6.73, 1.74, 42.16], [-4.79, 0.3, 42.16], [-4.79, 4.52, 40.12], [-6.73, 3.08, 40.12], [-6.73, 1.74, 38.09], [-4.79, 0.3, 38.09], [-4.76, 4.6, 36.0], [-6.69, 3.13, 36.09], [-6.69, 1.83, 34.01], [-4.7, 0.48, 34.0], [-4.63, 4.71, 31.93], [-6.53, 3.16, 32.03], [-8.67, 4.07, 47.79], [-10.61, 2.89, 48.5], [-10.6, 1.75, 46.33], [-8.67, 0.31, 46.19], [-8.66, 4.5, 44.16], [-10.6, 3.05, 44.21], [-10.6, 1.74, 42.16], [-8.66, 0.3, 42.16], [-8.66, 4.52, 40.12], [-10.6, 3.08, 40.12], [-10.6, 1.74, 38.09], [-8.66, 0.3, 38.09], [-8.64, 4.53, 36.06], [-10.59, 3.1, 36.11], [-10.52, 1.73, 34.08], [-8.58, 0.31, 34.07], [-8.63, 4.48, 32.03], [-10.47, 2.85, 31.98], [-12.54, 4.07, 47.79], [-14.48, 2.89, 48.5], [-14.48, 1.75, 46.33], [-12.54, 0.31, 46.19], [-12.54, 4.5, 44.16], [-14.48, 3.05, 44.21], [-14.48, 1.74, 42.16], [-12.54, 0.3, 42.16], [-12.54, 4.52, 40.12], [-14.48, 3.08, 40.12], [-14.48, 1.74, 38.09], [-12.54, 0.3, 38.09], [-12.59, 4.45, 36.09], [-14.54, 2.97, 35.98], [-14.55, 1.58, 33.84], [-12.5, 0.32, 34.12], [-12.37, 4.06, 32.56], [-14.51, 3.2, 32.09]], "relaxed_positions_A": [[-6.63, 1.94, 7.5], [-5.7, 3.8, 7.97], [-9.93, 1.13, 8.03], [-7.32, 0.51, 9.11], [-7.97, 3.05, 9.0], [-6.4, 4.29, 9.82], [-9.1, 1.48, 9.88], [-5.49, 2.61, 10.76], [-9.95, 5.33, 10.72], [-7.3, 4.74, 11.63], [-8.21, 1.96, 11.69], [-8.97, 3.85, 12.77], [-6.53, 1.07, 12.77], [-8.19, 0.16, 13.86], [-7.31, 2.94, 13.86], [-10.0, 2.33, 14.84], [-5.5, 5.12, 14.84], [-9.04, 0.66, 15.7], [-6.46, 3.44, 15.7], [-8.08, 4.54, 16.56], [-7.41, 1.76, 16.56], [-9.89, 1.15, 17.53], [-5.6, 3.93, 17.53], [-6.38, 0.25, 18.63], [-9.11, 3.03, 18.63], [-5.6, 2.13, 19.72], [-9.89, 4.91, 19.72], [-7.41, 4.3, 20.7], [-8.08, 1.52, 20.7], [-6.46, 2.62, 21.56], [-9.04, 5.4, 21.56], [-5.5, 0.94, 22.42], [-10.0, 3.72, 22.42], [-7.31, 3.11, 23.39], [-8.19, 0.33, 23.39], [-8.97, 2.21, 24.49], [-6.53, 4.99, 24.49], [-8.15, 4.08, 25.64], [-7.38, 1.24, 25.61], [-10.06, 0.69, 26.15], [-5.46, 3.45, 26.23], [-9.03, 4.65, 27.45], [-6.31, 1.87, 27.25], [-7.8, 2.96, 28.17], [-7.22, 0.41, 28.46], [-8.89, 5.17, 30.6], [-4.9, 2.41, 28.77], [-8.48, 1.58, 29.85], [-1.47, 1.94, 7.5], [-0.53, 3.8, 7.97], [-4.76, 1.13, 8.03], [-2.16, 0.51, 9.11], [-2.81, 3.05, 9.0], [-1.23, 4.29, 9.82], [-3.93, 1.48, 9.88], [-0.32, 2.61, 10.76], [-4.78, 5.33, 10.72], [-2.14, 4.74, 11.63], [-3.04, 1.96, 11.69], [-3.8, 3.85, 12.77], [-1.36, 1.07, 12.77], [-3.02, 0.16, 13.86], [-2.14, 2.94, 13.86], [-4.83, 2.33, 14.84], [-0.33, 5.12, 14.84], [-3.87, 0.66, 15.7], [-1.29, 3.44, 15.7], [-2.92, 4.54, 16.56], [-2.25, 1.76, 16.56], [-4.73, 1.15, 17.53], [-0.44, 3.93, 17.53], [-1.22, 0.25, 18.63], [-3.95, 3.03, 18.63], [-0.44, 2.13, 19.72], [-4.73, 4.91, 19.72], [-2.25, 4.3, 20.7], [-2.92, 1.52, 20.7], [-1.29, 2.62, 21.56], [-3.87, 5.4, 21.56], [-0.33, 0.94, 22.42], [-4.83, 3.72, 22.42], [-2.14, 3.11, 23.39], [-3.02, 0.33, 23.39], [-3.8, 2.21, 24.49], [-1.36, 4.99, 24.49], [-2.83, 3.99, 25.79], [-2.13, 1.28, 25.71], [-4.84, 0.68, 26.36], [-0.13, 3.27, 26.64], [-4.03, 4.57, 27.46], [-1.22, 1.77, 27.5], [-2.03, 3.33, 28.9], [-2.45, 0.61, 28.68], [-4.45, 5.42, 30.62], [-15.42, 2.03, 29.35], [-3.56, 1.75, 30.13], [-11.8, 1.94, 7.5], [-10.86, 3.8, 7.97], [-15.09, 1.13, 8.03], [-12.49, 0.51, 9.11], [-13.14, 3.05, 9.0], [-11.56, 4.29, 9.82], [-14.26, 1.48, 9.88], [-10.65, 2.61, 10.76], [-15.11, 5.33, 10.72], [-12.47, 4.74, 11.63], [-13.37, 1.96, 11.69], [-14.13, 3.85, 12.77], [-11.69, 1.07, 12.77], [-13.35, 0.16, 13.86], [-12.47, 2.94, 13.86], [-15.16, 2.33, 14.84], [-10.66, 5.12, 14.84], [-14.2, 0.66, 15.7], [-11.62, 3.44, 15.7], [-13.25, 4.54, 16.56], [-12.58, 1.76, 16.56], [-15.06, 1.15, 17.53], [-10.77, 3.93, 17.53], [-11.55, 0.25, 18.63], [-14.28, 3.03, 18.63], [-10.77, 2.13, 19.72], [-15.06, 4.91, 19.72], [-12.58, 4.3, 20.7], [-13.25, 1.52, 20.7], [-11.62, 2.62, 21.56], [-14.2, 5.4, 21.56], [-10.66, 0.94, 22.42], [-15.16, 3.72, 22.42], [-12.47, 3.11, 23.39], [-13.35, 0.33, 23.39], [-14.13, 2.21, 24.49], [-11.69, 4.99, 24.49], [-13.35, 4.05, 25.6], [-12.65, 1.22, 25.67], [-15.27, 0.48, 26.75], [-10.73, 3.55, 26.39], [-14.1, 4.47, 27.45], [-11.4, 1.83, 27.19], [-13.0, 2.81, 28.33], [-12.6, 0.14, 28.22], [-14.89, 4.84, 29.43], [-10.47, 1.67, 29.0], [-13.47, 1.28, 29.82], [-0.92, 4.1, 47.99], [-2.85, 2.92, 48.7], [-2.85, 1.79, 46.53], [-0.91, 0.34, 46.39], [-0.91, 4.53, 44.37], [-2.85, 3.09, 44.42], [-2.85, 1.77, 42.36], [-0.91, 0.34, 42.36], [-0.91, 4.55, 40.33], [-2.85, 3.12, 40.33], [-2.85, 1.77, 38.29], [-0.91, 0.34, 38.29], [-0.94, 4.51, 36.32], [-2.89, 3.13, 36.27], [-2.68, 1.98, 34.15], [-1.01, 0.21, 34.22], [-0.57, 3.62, 29.82], [-1.43, 3.94, 32.58], [-4.79, 4.1, 47.99], [-6.73, 2.92, 48.7], [-6.72, 1.79, 46.53], [-4.79, 0.34, 46.39], [-4.79, 4.53, 44.37], [-6.72, 3.09, 44.42], [-6.72, 1.77, 42.36], [-4.79, 0.34, 42.36], [-4.79, 4.55, 40.33], [-6.72, 3.12, 40.33], [-6.72, 1.77, 38.29], [-4.79, 0.34, 38.29], [-4.79, 4.65, 36.17], [-6.71, 3.16, 36.26], [-6.71, 1.87, 34.17], [-4.67, 0.5, 34.1], [-5.21, 4.88, 32.01], [-6.67, 3.03, 32.07], [-8.66, 4.1, 47.99], [-10.6, 2.92, 48.7], [-10.6, 1.79, 46.53], [-8.66, 0.34, 46.39], [-8.66, 4.53, 44.37], [-10.6, 3.09, 44.42], [-10.6, 1.77, 42.36], [-8.66, 0.34, 42.36], [-8.66, 4.55, 40.33], [-10.6, 3.12, 40.33], [-10.6, 1.77, 38.29], [-8.66, 0.34, 38.29], [-8.65, 4.6, 36.21], [-10.57, 3.1, 36.26], [-10.52, 1.79, 34.18], [-8.61, 0.31, 34.14], [-8.78, 4.4, 32.09], [-10.76, 2.86, 32.03], [-12.54, 4.1, 47.99], [-14.48, 2.92, 48.7], [-14.47, 1.79, 46.53], [-12.54, 0.34, 46.39], [-12.53, 4.53, 44.37], [-14.47, 3.09, 44.42], [-14.47, 1.77, 42.36], [-12.53, 0.34, 42.36], [-12.53, 4.55, 40.33], [-14.47, 3.12, 40.33], [-14.47, 1.77, 38.29], [-12.53, 0.34, 38.29], [-12.54, 4.47, 36.32], [-14.52, 3.05, 36.23], [-14.5, 1.6, 34.23], [-12.48, 0.35, 34.36], [-12.56, 4.14, 32.8], [-14.66, 3.03, 32.28]], "largest_force_eV_per_A": 0.053}, "notes_on_the_results": {"warnings": ["BiO₂'s bare levels, and so the dipole, are those of its partly filled plane, and may be far from a real surface's. So may the line-up, where the crystals hardly bond.", "The joined cell has rearranged, moving an atom of O in BiO₂ by 1.7 Å and an atom of Al in AlAs by 2.6 Å, and another search could end elsewhere.", "The crystals have begun to react or mix, and the values include that. These atoms have lost at least half of their shortest bonds to their own crystal, and are bonded to the other: 2 O of BiO₂ (from Bi to Al)."]}, "run_times": ["structure search with the learned potential PET-MAD and D3 (216 atoms): 618 s on 16 vCPUs (AMD EPYC).", "r²SCAN+rVV10 potentials and edges of a bulk crystal in our DFT code, 2 runs (2 to 12 atoms): 4 to 20 s each on 16 vCPUs (AMD EPYC).", "HSE06 band edges of a bulk crystal in our DFT code, 2 runs (2 to 12 atoms): 6 to 13 s each on 16 vCPUs (AMD EPYC).", "r²SCAN+rVV10 relaxation of a slab in our DFT code, 3 runs (72 to 216 atoms): 160 to 3,891 s each on 16 vCPUs (AMD EPYC, Intel Xeon).", "r²SCAN+rVV10 single point of a slab in our DFT code, 3 runs (72 to 216 atoms): 65 to 416 s each on 16 vCPUs (Intel Xeon)."]}